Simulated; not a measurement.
{"formula": "HgBF4", "space_group": "C2/m", "property": "effective masses", "method": {"name": "r²SCAN+rVV10 without spin–orbit coupling or phonons, as the bare bands' conductivity masses, averaged over each edge's carriers at 300 K", "program": "The DFT code and BoltzTraP2 26.3.1"}, "notes": ["A carrier's mass is the harmonic mean over directions.", "The distance to the next band is the least at one k-point, among the states within 0.1 eV of the edge.", "Coordinates of k are in the reciprocal axes of the conventional cell.", "The remaining notes are on the crystal's structure and ground state.", "In a crystal of molecules, the gap in r²SCAN+rVV10 was typically 35 to 45% narrower than by G₀W₀ in our tests."], "caution": "Some of these results are doubtful; see the notes after them.", "values": {"electron_mass_mₑ": 0.96, "electron_masses_by_direction_mₑ": {"at 2° from [101]": 0.8, "along b": 0.97, "at 10° from [10−1]": 1.2}, "electron_density_of_states_mass_mₑ": 0.94, "effective_density_of_conduction_states_at_300_K_per_cm3": 2.3e+19, "conduction_bottom_at": "zone-boundary point k = (0, 0, 0.5)", "distance_to_the_next_conduction_band_eV": 4.4, "hole_mass_mₑ": 6.8, "hole_masses_by_direction_mₑ": {"along b": 3.3, "at 12° from a": 9.6, "at 12° from the normal to the ab plane": 26}, "hole_density_of_states_mass_mₑ": 15, "effective_density_of_valence_states_at_300_K_per_cm3": 1.5e+21, "valence_top_at": "near k = (0, 0.7, 0.5)", "distance_to_the_next_valence_band_eV": 1.52}, "structure": {"cell": {"a": 6.861, "b": 6.786, "c": 7.81, "beta": 115.65}, "sites": [["Hg", "4i", 0.0681, 0, 0.1786], ["B", "4i", 0.3926, 0, 0.6811], ["F", "4i", 0.211, 0, 0.5004], ["F", "4i", 0.3172, 0, 0.8192], ["F", "8j", 0.019, 0.3326, 0.6974]], "relaxed_in": "r²SCAN+rVV10", "starting_structure": "a guess, made by putting other elements into another crystal's structure, and relaxing or resizing it with learned potentials"}, "ground_state": {"method": "r²SCAN+rVV10", "program": "dft", "energy_above_hull_meV_per_atom": 0, "magnetic_order": "none"}, "notes_on_the_results": {"on_the_method": {"known_error": "We have no test on crystals of molecules or on bands as narrow as its holes', whose masses depend strongly on the functional, and whose real carriers often hop as small polarons."}}, "run_times": {"this_property": ["r²SCAN+rVV10 single point with band energies, 5 runs (12 atoms, 75 k-points): from 7 s (bands at 89 k-points) to 10 s (bands at 320 k-points) on 16 vCPUs (Intel Xeon), summing to 40 s.", "r²SCAN+rVV10 single point with band energies (12 atoms, 75 k-points, bands at 1 k-point): 13 s on 4 vCPUs (Intel Xeon).", "BoltzTraP2, band interpolation and Boltzmann transport (12 atoms, 2 bands, 613 irreducible k-points): 9 s on 4 vCPUs (Intel Xeon).", "Together these used 12 vCPU-minutes."]}}